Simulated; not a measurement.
{"formula": "CaSiF6", "space_group": "R-3", "property": "phonon spectrum", "method": {"name": "harmonic phonons by finite displacements in r²SCAN", "program": "The DFT code for the forces and phonopy 4.13 for the interpolation, with our own scripts for the force constants and sums", "known_error": "In our tests of r²SCAN on insulators without moments, the highest optical frequency at Γ, without any longitudinal shift, was typically 1.3% from the measured one (91 crystals) and the entropy at 298 K 1.2% (62), with nine in ten within about 6 and 4%, but one soft polar mode was 30% too low."}, "notes": ["The force constants are from frozen waves at 4 distinct wavevectors, on a superlattice that is at least 10 Å across.", "The LO–TO splitting is from Born charges and ε∞ found by perturbation theory with r²SCAN.", "The optical frequencies at Γ are without the shift of the longitudinal modes.", "The sums over the modes are given whether or not the crystal survives to each temperature, and leave out anharmonicity and thermal expansion.", "An instability between the calculated wavevectors could be missed, as could a weak one to a uniform strain.", "The Debye temperature is that of a Debye spectrum with the same mean frequency, and can lie far from the usual one, which rests on the sound waves.", "The dispersion's lines are in the reciprocal axes of the conventional cell, and run from Γ up to the wave that doubles the primitive cell. A point with * is interpolated, which is least sure for the lowest branches, and can make a real mode imaginary. At ζ = 0 the longitudinal modes have their shift for that direction.", "Wavevectors q are in the reciprocal axes of the conventional cell.", "The remaining notes are on the crystal's structure and ground state.", "The gap of a halide in r²SCAN is typically 25 to 35% too narrow, by our tests."], "values": {"has_imaginary_modes": false, "highest_frequency_cm-1": 838, "optical_frequencies_at_gamma_cm-1": [93, 93, 144, 207, 217, 217, 266, 266, 299, 388, 397, 397, 484, 494, 494, 499, 499, 689, 705, 705, 714], "highest_longitudinal_frequency_at_gamma_cm-1": 838, "frequencies_at_zone_boundary_cm-1": {"q = (0, 1/2, 1)": [48, 59, 87, 90, 96, 129, 201, 219, 219, 273, 274, 300, 377, 388, 399, 492, 498, 501, 515, 554, 686, 722, 722, 755], "q = (1/2, 0, 1/2)": [55, 64, 65, 120, 125, 147, 227, 232, 258, 266, 280, 288, 381, 395, 406, 475, 488, 496, 498, 500, 692, 711, 717, 815], "q = (0, 0, 3/2)": [65, 65, 76, 119, 119, 149, 224, 224, 263, 263, 288, 290, 395, 395, 396, 484, 485, 485, 496, 496, 693, 711, 711, 834]}, "dispersion_cm-1": {"(ζ, 0, 0)": {"ζ = 0": [0, 0, 0, 93, 93, 144, 207, 217, 242, 266, 299, 309, 388, 397, 397, 484, 494, 499, 499, 504, 689, 705, 714, 826], "ζ = 3/8*": [53, 67, 71, 97, 116, 142, 222, 225, 258, 262, 271, 301, 382, 394, 402, 477, 491, 498, 501, 508, 690, 714, 718, 808], "ζ = 3/4*": [59, 64, 73, 103, 120, 139, 217, 226, 261, 267, 275, 293, 383, 394, 398, 481, 487, 498, 504, 511, 690, 710, 729, 802], "ζ = 9/8*": [59, 68, 77, 101, 115, 139, 220, 221, 259, 268, 269, 308, 388, 395, 396, 485, 489, 494, 497, 505, 690, 713, 715, 822], "ζ = 3/2": [48, 59, 87, 90, 96, 129, 201, 219, 219, 273, 274, 300, 377, 388, 399, 492, 498, 501, 515, 554, 686, 722, 722, 755]}, "(ζ, ζ, 0)": {"ζ = 0": [0, 0, 0, 93, 93, 144, 207, 217, 242, 266, 299, 309, 388, 397, 397, 484, 494, 499, 499, 504, 689, 705, 714, 826], "ζ = 1/6*": [46, 60, 69, 93, 104, 143, 211, 227, 252, 264, 290, 293, 384, 398, 399, 478, 489, 498, 498, 511, 690, 711, 718, 814], "ζ = 1/4*": [58, 65, 69, 98, 121, 141, 213, 228, 261, 264, 275, 291, 381, 396, 398, 477, 491, 495, 501, 519, 690, 713, 728, 796], "ζ = 1/3*": [58, 63, 81, 100, 119, 133, 209, 220, 253, 268, 274, 294, 379, 392, 397, 482, 492, 501, 504, 532, 688, 716, 738, 769], "ζ = 1/2": [48, 59, 87, 90, 96, 129, 201, 219, 219, 273, 274, 300, 377, 388, 399, 492, 498, 501, 515, 554, 686, 722, 722, 755]}, "(0, 0, ζ)": {"ζ = 0": [0, 0, 0, 93, 93, 144, 217, 217, 239, 266, 266, 349, 388, 397, 397, 486, 494, 494, 499, 499, 689, 705, 705, 838], "ζ = 3/8*": [35, 35, 42, 94, 94, 140, 218, 218, 244, 266, 266, 344, 390, 397, 397, 486, 492, 492, 499, 499, 690, 706, 706, 837], "ζ = 3/4*": [59, 59, 71, 99, 99, 136, 220, 220, 255, 266, 266, 330, 393, 396, 396, 485, 489, 489, 498, 498, 691, 708, 708, 836], "ζ = 9/8*": [65, 65, 78, 112, 112, 143, 223, 223, 264, 264, 270, 310, 395, 395, 395, 485, 486, 486, 497, 497, 693, 710, 710, 835], "ζ = 3/2": [65, 65, 76, 119, 119, 149, 224, 224, 263, 263, 288, 290, 395, 395, 396, 484, 485, 485, 496, 496, 693, 711, 711, 834]}}, "density_of_states": {"bin_width_cm-1": 50, "percent_of_modes": [1, 14, 10, 0, 10, 14, 1, 12, 1, 12, 9, 0, 0, 4, 8, 2, 2]}, "mean_frequency_cm-1": 361, "mean_frequency_by_element_cm-1": {"Ca": 231, "Si": 569, "F": 348}, "debye_temperature_of_the_mean_frequency_K": 692, "widest_gap_cm-1": 132, "branch_groups": [{"branches": 6, "range_cm-1": [0, 149], "kinetic_energy_percent": {"F": 83}}, {"branches": 6, "range_cm-1": [201, 349], "kinetic_energy_percent": {"F": 61, "Ca": 39}}, {"branches": 3, "range_cm-1": [377, 406], "kinetic_energy_percent": {"F": 98}}, {"branches": 5, "range_cm-1": [475, 554], "kinetic_energy_percent": {"F": 85, "Si": 13}}, {"branches": 1, "range_cm-1": [686, 693], "kinetic_energy_percent": {"F": 98}}, {"branches": 3, "range_cm-1": [705, 838], "kinetic_energy_percent": {"Si": 59, "F": 40}}], "zero_point_energy_meV_per_atom": 67.1, "vibrational_free_energy_meV_per_atom": {"50 K": 67, "100 K": 64, "200 K": 54, "298 K": 36, "600 K": -56, "1000 K": -232}, "vibrational_entropy_J_per_K_mol_atoms": {"50 K": 2.3, "100 K": 6.4, "200 K": 14.3, "298 K": 21.1, "600 K": 36.0, "1000 K": 48.1}, "isochoric_heat_capacity_J_per_K_mol_atoms": {"50 K": 4.0, "100 K": 8.3, "200 K": 15.0, "298 K": 18.9, "600 K": 23.0, "1000 K": 24.2}, "isochoric_specific_heat_at_298_K_J_per_g_K": 0.828, "mean_on_site_force_constant_N_per_m": {"Ca": 151, "Si": 637, "F": 183}, "rms_displacement_along_one_axis_at_298_K_Å": {"Ca": 0.107, "Si": 0.096, "F": 0.144}, "rms_displacement_along_one_axis_at_0_K_Å": {"Ca": 0.05, "Si": 0.045, "F": 0.068}, "rms_displacement_by_axis_at_298_K_Å": {"Ca": {"c": 0.102, "perpendicular to c": 0.109}, "Si": {"c": 0.09, "perpendicular to c": 0.099}, "F": {"c": 0.145, "perpendicular to c": 0.144}}}, "structure": {"cell": {"a": 5.217, "c": 13.742}, "sites": [["Ca", "3a", 0, 0, 0], ["Si", "3b", 0, 0, 0.5], ["F", "18f", 0.0322, 0.2793, 0.5712]], "relaxed_in": "r²SCAN", "starting_structure": "a guess, made by putting other elements into another crystal's structure, and relaxing or resizing it with learned potentials"}, "ground_state": {"method": "r²SCAN", "program": "dft", "energy_above_hull_meV_per_atom": 0, "magnetic_order": "none"}, "notes_on_the_results": {"notes": ["The zone's boundary is listed only where a wave doubles the cell. The softest mode there has 61% of its kinetic energy on F, 22% on Ca and 17% on Si, and moves the atoms mostly perpendicular to c."]}, "run_times": {"this_property": ["r²SCAN single point, 43 runs: from 7 s (8 atoms, 128 k-points) to 20 s (16 atoms, 64 k-points) on 4 vCPUs (AMD EPYC), summing to 11 min.", "r²SCAN DFPT permittivity and Born charges with their ground state (8 atoms, 98 k-points, further k-points of its own for the field's response): 6 s on 16 vCPUs (AMD EPYC).", "phonopy, phonon spectrum and thermal properties from given force constants (8 atoms): 4 s on 4 vCPUs (AMD EPYC).", "phonopy, phonon density of states from given force constants (8 atoms): 3 s on 4 vCPUs (AMD EPYC).", "phonopy, phonon dispersion from given force constants (8 atoms): 2 s on 4 vCPUs (AMD EPYC).", "Together these used 47 vCPU-minutes."]}}